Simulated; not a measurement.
{"material": "amorphous Si₉₅Sc₅ oxynitride with 8% N", "family": "silicate, aluminate and oxynitride glasses", "design": {"Al": 0, "Mg": 0, "Sr": 0, "La": 0, "Y": 0, "Sc": 5, "Ta": 0, "Ti": 0, "nitrogen": 8}, "nominal_atomic_percent": {"Si": 32.77, "Sc": 1.73, "O": 60.27, "N": 5.24}, "method": "One small cell of this glass, which a learned potential quenched from the melt. r²SCAN in the DFT code relaxed the atoms without spin, in a cell whose volume the potential had set, and HSE06 was run on the result. A gap lies between a cell's highest filled and lowest empty levels at Γ, so tail and defect states count. The formation energy is from the elements' crystals and O₂ and N₂ molecules, with no correction. The quench is many orders of magnitude faster than any real melt's, and the glass has no hydrogen or pores, so a deposited film may be denser or lighter. This composition may crystallise, unmix or lose nitrogen when it is really melted.", "check_against_measurements": "None of these values has been checked against measurements.", "atoms_in_the_cell": {"N": 4, "O": 49, "Sc": 2, "Si": 26}, "shows_crystalline_order": false, "formation_energy_ev_per_atom": -2.771, "r2scan_gap_ev": 2.978, "hse06_gap_ev": 4.13, "relaxation": {"converged": true, "steps": 8, "energy_change_ev": -0.136, "largest_force_left_ev_per_angstrom": 0.024}, "structure_from_the_learned_potential": {"cubic_cell_side_angstrom": 10.536, "positions_angstrom": {"N": [[2.192, 9.593, 3.086], [2.265, 3.055, 2.052], [2.622, 0.459, 8.142], [1.272, 3.936, 4.843]], "O": [[4.327, 6.704, 7.549], [4.293, 4.215, 0.416], [5.418, 4.823, 5.932], [2.306, 6.956, 9.274], [8.666, 2.25, 2.253], [7.495, 2.133, 7.777], [8.468, 0.328, 4.084], [0.409, 1.091, 9.448], [6.788, 6.057, 3.787], [6.048, 8.949, 0.446], [2.593, 1.6, 4.255], [6.107, 6.212, 0.414], [6.514, 3.156, 4.164], [8.754, 4.416, 8.164], [2.472, 2.69, 9.831], [8.383, 2.664, 10.165], [0.682, 5.099, 7.368], [6.74, 1.036, 1.014], [4.729, 2.206, 5.871], [7.566, 8.486, 4.621], [9.392, 6.938, 7.782], [9.354, 2.77, 4.679], [9.391, 5.164, 5.68], [7.948, 10.273, 6.629], [4.657, 0.468, 10.171], [7.236, 10.486, 9.263], [5.331, 8.243, 3.261], [4.065, 8.822, 8.981], [10.431, 6.664, 10.211], [7.641, 7.715, 2.027], [5.551, 0.35, 7.415], [8.068, 7.685, 9.927], [6.03, 0.09, 4.835], [3.088, 4.58, 6.764], [0.248, 0.972, 3.334], [6.785, 3.775, 1.321], [2.166, 9.9, 10.522], [3.577, 6.729, 5.087], [1.341, 2.639, 7.368], [6.391, 4.094, 9.313], [1.821, 5.026, 0.361], [1.247, 10.379, 5.592], [10.274, 9.072, 9.154], [3.75, 10.093, 5.761], [1.789, 7.589, 1.25], [2.278, 8.477, 7.14], [9.626, 4.827, 3.145], [0.132, 9.788, 1.127], [3.908, 3.85, 4.057]], "Sc": [[3.69, 8.443, 4.173], [7.653, 4.442, 3.248]], "Si": [[3.24, 7.67, 8.207], [1.573, 0.371, 4.031], [2.717, 3.685, 0.621], [9.52, 7.6, 9.258], [10.148, 4.232, 4.53], [7.535, 10.024, 5.06], [5.817, 4.623, 0.212], [7.646, 2.354, 1.022], [1.706, 1.845, 8.712], [6.173, 10.468, 10.5], [0.439, 10.168, 10.097], [5.0, 0.642, 5.93], [7.128, 0.552, 7.777], [6.964, 7.613, 0.563], [7.761, 3.348, 8.813], [3.47, 10.234, 9.432], [4.11, 5.735, 6.243], [2.475, 3.151, 3.668], [9.645, 5.421, 7.255], [2.367, 10.048, 6.711], [5.194, 3.506, 4.978], [1.597, 9.158, 1.594], [1.464, 6.521, 0.025], [9.329, 1.569, 3.592], [1.608, 4.035, 6.549], [6.804, 7.613, 3.449]]}}, "structure_relaxed_by_dft": {"cubic_cell_side_angstrom": 10.536, "positions_angstrom": {"N": [[2.182, 9.591, 3.093], [2.222, 3.142, 2.077], [2.616, 0.448, 8.15], [1.26, 3.951, 4.864]], "O": [[4.329, 6.682, 7.559], [4.302, 4.219, 0.444], [5.432, 4.801, 5.971], [2.239, 7.029, 9.224], [8.687, 2.239, 2.236], [7.489, 2.135, 7.752], [8.463, 0.317, 4.056], [0.414, 1.087, 9.452], [6.74, 6.062, 3.793], [6.044, 8.943, 0.446], [2.58, 1.621, 4.248], [6.142, 6.202, 0.401], [6.525, 3.173, 4.183], [8.757, 4.409, 8.203], [2.481, 2.683, 9.856], [8.371, 2.621, 10.15], [0.669, 5.087, 7.405], [6.726, 1.026, 1.027], [4.732, 2.196, 5.861], [7.584, 8.471, 4.623], [9.388, 6.92, 7.796], [9.361, 2.758, 4.665], [9.351, 5.119, 5.705], [7.961, 10.285, 6.621], [4.656, 0.46, 10.176], [7.233, 10.506, 9.262], [5.335, 8.262, 3.271], [4.083, 8.816, 8.959], [10.418, 6.688, 10.251], [7.633, 7.71, 2.029], [5.56, 0.343, 7.405], [8.079, 7.729, 9.929], [6.043, 0.071, 4.84], [3.076, 4.576, 6.794], [0.247, 0.962, 3.312], [6.799, 3.773, 1.317], [2.173, 9.894, 10.509], [3.613, 6.702, 5.099], [1.341, 2.635, 7.372], [6.38, 4.067, 9.312], [1.845, 5.049, 0.271], [1.243, 10.403, 5.591], [10.287, 9.071, 9.118], [3.75, 10.105, 5.741], [1.825, 7.592, 1.243], [2.316, 8.482, 7.086], [9.592, 4.847, 3.173], [0.135, 9.751, 1.09], [3.895, 3.876, 4.101]], "Sc": [[3.705, 8.396, 4.193], [7.633, 4.475, 3.246]], "Si": [[3.241, 7.672, 8.178], [1.574, 0.387, 4.021], [2.708, 3.712, 0.645], [9.532, 7.599, 9.259], [10.136, 4.232, 4.534], [7.546, 10.02, 5.052], [5.82, 4.613, 0.206], [7.647, 2.349, 1.027], [1.713, 1.854, 8.721], [6.174, 10.469, 10.5], [0.465, 10.149, 10.078], [5.003, 0.639, 5.918], [7.127, 0.555, 7.763], [6.974, 7.61, 0.562], [7.75, 3.332, 8.812], [3.475, 10.216, 9.429], [4.119, 5.701, 6.259], [2.466, 3.191, 3.683], [9.633, 5.4, 7.266], [2.368, 10.058, 6.694], [5.198, 3.508, 4.985], [1.593, 9.151, 1.609], [1.464, 6.543, 0.011], [9.327, 1.566, 3.587], [1.595, 4.045, 6.558], [6.809, 7.61, 3.457]]}}, "run_times": ["a learned potential's quench at 7 K/ps in LAMMPS, 4 melts to a run, 4 runs (400 atoms): 3,552 to 3,651 s each on 4 vCPUs (AMD EPYC).", "a learned potential's quench of 6 small cells in LAMMPS (81 atoms): 199 s on 4 vCPUs (AMD EPYC).", "r²SCAN relaxation, 6 runs (79 to 81 atoms): 34 to 63 s each on 16 vCPUs (Intel Xeon).", "r²SCAN single point, 6 runs (79 to 81 atoms): 8 to 12 s each on 16 vCPUs (Intel Xeon).", "HSE06 single point, 6 runs (79 to 81 atoms): 26 to 40 s each on 16 vCPUs (Intel Xeon)."]}